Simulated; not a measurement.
{"reaction": "MoH2Cp2 + SiH4 → MoH2(SiH3)Cp + CpH", "what": "Silylation in the gas: the SiH3 of SiH4 takes the place of Cp on Mo, and that leaves with its H.", "abbreviations": {"CpH": "cyclopentadiene, C5H6", "Cp": "cyclopentadienyl, C5H5"}, "about": "One reaction of two uncharged molecules in the gas. The first is a precursor for atomic layer or chemical vapour deposition, a fragment of one or the product of its earlier exchanges, and the other a co-reactant, etchant, by-product or radical that it may meet. Such reactions run where doses overlap, and are only analogues of those on a surface. The reaction was listed by rule, so the same pair may react faster in another way, and its molecules may never have been made. Each is taken as a monomer, though some, such as BH3 and many of Al's, dimerise. Formulas show which atoms are joined, and no multiple bonds.", "method": {"program": "PySCF 2.15.1, in Gaussian basis sets with density fitting. Elements beyond Kr have scalar-relativistic core potentials, and lighter ones no relativity.", "search": "The learned potential OrbMol-v2 searched each molecule's shapes, conformers and spins. It sought the path from random guesses with the bonds half made, and by drawing the free molecules together, and followed each saddle down on both sides. Isomers of one complex are taken to interconvert freely.", "structures": "The lowest few forms of each molecule and the lowest path's saddles were relaxed in ωB97X-D3(BJ), in def2-TZVP with def2-SVP on C and H. So were that path's intermediates, and the reactants' complex and the deepest one where the potential binds them by over 34 kJ/mol, in one whole spin. That functional also gave the harmonic vibrations (by finite differences), the dipoles, the Mayer bond orders and the Hirshfeld charges, whose free atoms are spherical, spin-restricted Hartree–Fock ones.", "energies": "Single points on those structures in def2-TZVPD, with no counterpoise correction. ωB97M-V is the main method, and each molecule has the spin that is lowest in it. Open shells are unrestricted, and so is a singlet saddle, pair's complex or molecule with a partly filled d shell, where ωB97X-D3(BJ) finds that lower. Those states were tested for stability only in that functional, from which the others start. The d⁰ molecules of Cr, Ru and Os were tested too, unless a doubt says otherwise, but are taken as open shells only where all four functionals prefer that by 8 kJ/mol or more, since exact exchange favours it. Other singlet molecules are restricted and untested. r²SCAN has no exact exchange, and usually puts barriers too low. Spin–orbit coupling is left out, but for the levels of free O, OH and halogen atoms, which are from separate first-order PBE0 runs in our DFT code.", "thermal_terms": "Ideal gases at 1 bar, of rigid rotors with unscaled harmonic vibrations, each in one conformer. The entropy of modes under about 100 cm⁻¹ is damped by Grimme's formula. All the methods share these terms.", "rates": "Transition-state theory from the free reactants over each saddle, with Eckart's tunnelling. That is in series with their meeting, as hard spheres 5 Å across, and with the products' parting, by detailed balance with such a meeting (or for a single product, with its falling apart at kT/h). They're forward rates, in the limit of high pressure, with any complex in a steady state. An error of 10 kJ/mol changes one eightfold at 300 °C. The shared entropies' error can be tenfold too, and isn't in the spread."}, "known_errors": ["Against measurements on small molecules, ωB97M-V missed three of our five marks. Its reaction enthalpies are off by 7 kJ/mol on average (8%) in 27 cases with no transition metal, which passed, and by 20 (24%) in 14 with one, which missed. Its 16 rates of abstraction are off threefold on average, which passed. Its 12 other rates are off twentyfold, and their changes between like cases by 106%, which missed. The worst are its only two of transition metals: Ti(NMe2)4 with NH3 is ten million times too slow, for no known reason, and Fe(CO)4 with H2, which changes spin, 20,000 times too fast. Its 20 activation energies are off by 7 kJ/mol (42%), which missed. In that order CCSD(T), which lacks that Ti case, is off by 6%, 16%, elevenfold, eightfold and 21%. Four more cases have no calculated rate. Nearly all the rates are of silanes and germanes, and none is of Mo, W, Ru, Rh or Ir, nor of an exchange between centres, a silylation, an addition to an oxo or a transfer of O.", "In 47 random cases with a rate, most of them small, a separate search from other random starts gave one over ten times higher in 1 (2%), by 300,000 times, and over ten times lower in 2.", "DFT refines only the potential's lowest saddle for a stage, unless that fails. "], "molecules": {"MoH2Cp2": {"spin": "singlet", "reacting_bonds": ["Mo–C 2.22 Å, order 0.54; summed over that group's 5 donor atoms, 2.41"], "charges_e": ["Mo +0.35"], "dipole_D": 1.38, "symmetry_number": 2}, "SiH4": {"spin": "singlet", "reacting_bonds": ["H–Si 1.48 Å, order 0.96"], "dipole_D": 0.0, "symmetry_number": 12}, "MoH2(SiH3)Cp": {"spin": "triplet", "other_spins_over_it_kJ_mol": {"singlet": {"ωB97M-V": 22.1, "PW6B95-D3(BJ)": 10.5, "PBE0-D3(BJ)": 21.2, "r²SCAN-D4": 21.0}}, "reacting_bonds": ["Mo–Si 2.33 Å, order 1.07"], "charges_e": ["Mo +0.31"], "dipole_D": 2.17, "symmetry_number": 1}, "CpH": {"spin": "singlet", "reacting_bonds": ["H–C 1.11 Å, order 0.92"], "dipole_D": 0.49, "symmetry_number": 2}}, "reaction_enthalpy_at_298_K_kJ_mol": {"ωB97M-V": 247.3, "PW6B95-D3(BJ)": 263.8, "PBE0-D3(BJ)": 246.8, "r²SCAN-D4": 249.8, "range": "17.0 kJ/mol, 7% of their mean size", "signs": "agree"}, "of_which_zero_point_kJ_mol": -5.0, "reaction_entropy_at_298_K_J_mol_K": 72.4, "ωB97M-V_reaction_free_energy_at_1_bar_kJ_mol": {"100 °C": 220.3, "200 °C": 212.9, "300 °C": 205.5, "400 °C": 198.1}, "paths": [{"whole_spin": "singlet", "tries": 104, "path": "The lowest found. A lower one may exist.", "stages": [{"saddle_between": "the reactants' complex and the products' complex, by descents on the potential, whose saddle is like this one", "imaginary_mode_cm-1": "719i", "enthalpy_over_the_free_reactants_at_298_K_kJ_mol": {"ωB97M-V": 173.3, "PW6B95-D3(BJ)": 170.0, "PBE0-D3(BJ)": 150.3, "r²SCAN-D4": 151.2, "range": "23.0 kJ/mol, 14% of their mean size", "signs": "agree"}, "of_which_zero_point_kJ_mol": 1.5, "entropy_at_298_K_J_mol_K": -136.0, "parting": ["Mo–C 2.17 Å, order 0.63; summed over that group's 5 donor atoms, 1.81", "H–Si 2.10 Å, order 0.18"], "forming": ["Mo–Si 2.47 Å, order 0.86", "H–C 1.59 Å, order 0.30"], "other_bonds_between_the_two": ["Mo–H 1.72 Å, order 0.51", "H–Si 2.02 Å, order 0.19"], "charge_on_the_first_reactants_atoms_e": 0.18, "structure_Å": "Mo 0.00 0.00 0.00; C -1.29 1.82 -0.65; H -1.71 1.78 -1.66; C 0.09 2.14 -0.38; H 0.89 2.38 -1.08; C 0.13 2.29 1.04; H 1.05 2.53 1.59; C -1.23 2.66 1.51; H -1.48 2.95 2.52; C -2.07 2.32 0.50; H -3.16 2.35 0.53; C 1.22 -0.43 -1.95; H 1.81 0.33 -2.47; C -0.14 -0.76 -2.20; H -0.79 -0.26 -2.92; C -0.52 -1.81 -1.32; H -1.50 -2.28 -1.27; C 0.62 -2.14 -0.52; H 0.67 -2.95 0.20; C 1.69 -1.29 -0.92; H 2.70 -1.32 -0.52; H -1.53 -0.42 0.55; H 1.37 0.02 0.95; Si -0.50 -1.18 2.11; H -1.32 -0.46 3.12; H -0.22 0.81 1.50; H -1.24 -2.46 1.86; H 0.72 -1.61 2.87"}], "lowest_complexes_found": [{"what": "the products' complex", "enthalpy_over_the_free_reactants_at_298_K_kJ_mol": {"ωB97M-V": 6.9, "PW6B95-D3(BJ)": 3.2, "PBE0-D3(BJ)": -12.8, "r²SCAN-D4": -1.0, "range": "19.7 kJ/mol, of values near zero", "signs": "differ"}, "entropy_at_298_K_J_mol_K": -147.6, "parting": ["Mo–C 2.21 Å, order 0.58; summed over that group's 5 donor atoms, 2.57", "H–Si 3.04 Å, order 0.00"], "forming": ["Mo–Si 2.47 Å, order 0.78", "H–C 1.10 Å, order 0.94"], "other_bonds_between_the_two": ["C–Si 2.66 Å, order 0.18", "H–Si 1.99 Å, order 0.22"], "charge_on_the_first_reactants_atoms_e": 0.13}]}, {"whole_spin": "triplet", "tries": 208, "path": "The lowest found. A lower one may exist.", "stages": [{"imaginary_mode_cm-1": "651i", "enthalpy_over_the_free_reactants_at_298_K_kJ_mol": {"ωB97M-V": 230.0, "PW6B95-D3(BJ)": 227.6, "PBE0-D3(BJ)": 195.9, "r²SCAN-D4": 189.1, "range": "40.9 kJ/mol, 19% of their mean size", "signs": "agree"}, "of_which_zero_point_kJ_mol": -7.6, "entropy_at_298_K_J_mol_K": -111.4, "parting": ["Mo–C 2.29 Å, order 0.58; summed over that group's 5 donor atoms, 1.17", "H–Si 1.92 Å, order 0.23"], "forming": ["Mo–Si 2.49 Å, order 0.78", "H–C 1.63 Å, order 0.27"], "other_bonds_between_the_two": ["Mo–H 1.74 Å, order 0.44", "H–Si 1.97 Å, order 0.25"], "charge_on_the_first_reactants_atoms_e": 0.16, "spin_on_them": 1.93, "structure_Å": "Mo 0.00 0.00 0.00; C -0.43 -1.81 1.45; H -1.18 -1.76 2.23; C 0.95 -1.49 1.58; H 1.44 -1.14 2.49; C 1.58 -1.69 0.32; H 2.63 -1.52 0.10; C 0.59 -2.14 -0.60; H 0.76 -2.44 -1.63; C -0.66 -2.21 0.10; H -1.61 -2.51 -0.33; C 2.64 1.89 0.00; H 3.35 1.95 -0.82; C 2.92 1.56 1.32; H 3.90 1.31 1.72; C 1.71 1.56 2.06; H 1.61 1.37 3.13; C 0.61 1.88 1.17; H -0.30 2.37 1.51; C 1.18 2.08 -0.14; H 0.76 2.79 -0.85; H -1.38 0.51 -0.88; H -1.39 0.43 0.82; Si -0.31 0.04 -2.47; H -0.70 1.34 -3.09; H 0.86 0.90 -1.21; H 0.89 -0.40 -3.25; H -1.36 -0.96 -2.85"}]}], "rates": {"whole_spin": "singlet", "°C": [100, 200, 300, 400], "log10_rate_constant_cm3_per_molecule_and_s": {"ωB97M-V": [-40.3, -33.1, -29.1, -26.6], "PW6B95-D3(BJ)": [-42.7, -34.8, -29.7, -26.5], "PBE0-D3(BJ)": [-40.3, -32.9, -28.1, -25.1], "r²SCAN-D4": [-40.7, -33.2, -28.4, -25.2], "range": [2.4, 1.9, 1.6, 1.5]}, "ωB97M-V_log10_chance_per_collision": [-31.0, -23.8, -19.8, -17.4], "ωB97M-V_limited_at_300_°C_by": "a saddle", "ωB97M-V_tunnelling_factor_at_the_highest_saddle": [1.0, 1.0, 1.0, 1.0]}, "doubts": ["Some of these results are doubtful; see the notes after them."], "notes_on_the_results": {"doubts": ["On the potential the singlet saddle's descent towards the reactants stops in a strained form, about 143 kJ/mol over them. The way between the two wasn't sought, so the barrier may be higher.", "The rate is the singlet path's, which the products in their lowest spins can reach only by a change of spin. That crossing wasn't calculated, and can make it far slower, unless they can first form in that spin at little cost.", "In the product an atom bridges the metal and a Si (Si–H 1.63 Å, order 0.62), which its formula doesn't show."]}, "run_times": ["search over shapes, conformers and spins, with the learned potential OrbMol-v2, 4 runs (5 to 23 atoms): 13 to 131 s each on 4 vCPUs (AMD EPYC, Intel Xeon).", "ωB97X-D3(BJ) relaxations and vibrations, and single points in four functionals, in PySCF (23 atoms): 2,501 s on 8 vCPUs (AMD EPYC).", "ωB97X-D3(BJ) relaxations and vibrations, and single points in four functionals, in PySCF, 2 runs (5 to 11 atoms): 24 to 154 s each on 4 vCPUs (AMD EPYC).", "ωB97X-D3(BJ) relaxations and vibrations, and single points in four functionals, in PySCF (17 atoms): 2,681 s on 16 vCPUs (AMD EPYC).", "search for a reaction's path, with the learned potential OrbMol-v2, 3 runs (28 atoms): 975 to 1,706 s each on 16 vCPUs (AMD EPYC, Intel Xeon).", "ωB97X-D3(BJ) saddle search and vibrations, and single points in four functionals, in PySCF, 2 runs (28 atoms): 2,486 to 3,019 s each on 16 vCPUs (AMD EPYC, Intel Xeon).", "ωB97X-D3(BJ) relaxation of a complex, its vibrations, and single points in four functionals, in PySCF (28 atoms): 3,720 s on 16 vCPUs (Intel Xeon)."]}